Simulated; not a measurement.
{"material": "P-4m2 AlGaAs₂(100) [zincblende (110)] on Fm-3m K₂O(111)", "family": "junctions of semiconductors and insulators", "design": {"substrate": "K2O", "film": "AlGaAs2", "fit": 1}, "method": "One abrupt interface between two stoichiometric slabs in vacuum, at 0 K, with the film strained to the substrate. Indices are on the axes of each space group's standard setting. Each crystal was relaxed beforehand in r²SCAN+rVV10 in VASP. The learned potential PET-MAD ranked its faces and endings, and with D3 chose the arrangement, and but for magnetic metals and some other magnets set the film's thinning and inner displacements and each slab's far face, which DFT holds as they are. r²SCAN+rVV10 in our DFT code (PAW, 480 eV, dipole correction) relaxed up to 6 Å on each side of the interface, and the same atoms of each slab alone, for up to three pairs of endings. The values are those of the pair with the highest work of separation less the cost of its two cuts, which is the potential's less what the bare slabs gain in DFT. Band edges are those of the unstrained bulk crystals in HSE06, plus any spin–orbit shift from r²SCAN in VASP, lined up by the atoms' potentials in each slab's middle, and followed to the interface along any field there.", "check_against_measurements": {"summary": "The valence offsets were compared with published measurements on 103 pairs, whatever face was measured, and the conduction offsets on 40, many of them derived from measured gaps. They were 0.91 and 0.93 eV off (root mean square). Half of the valence offsets were within 0.38 eV, but 19 missed by over 1 eV, and the worst by 3.9 eV. Sorted afterwards, those with a face that is said to be made neutral by a partly filled plane, or with a warning of a field, did no better than predicting no change, and those with a gap of over 6 eV were about 1.2 eV off. The work and the dipole are unchecked. About a fifth of the library was added after this comparison: most of its magnets, ordered alloys and semimetals, every crystal of over 24 atoms, and those with Pr, Nd or a noble gas.", "properties": {"valence offset": {"bar": "missed, with a mean error in a change of 0.92 eV, against a bar of 0.35 and 1.76 for predicting no change", "least_change_taken_as_resolved": "0.95 eV"}, "conduction offset": {"bar": "missed, with a mean error in a change of 0.70 eV, against a bar of 0.35 and 1.42 for predicting no change", "least_change_taken_as_resolved": "0.95 eV"}}}, "known_limit": "Our DFT code often warns that a k-mesh, which is shifted off Γ, lacks the crystal's symmetry. For 107 bulk crystals with that warning, the HSE06 gaps were within 0.1 eV of VASP's. Its effect on the slabs is untested.", "warnings": ["Under this face, AlGaAs₂'s ordered cell has planes with unlike shares of Ga and Al, where a random alloy's are alike. So its bare levels and the values belong to this ordering and ending, and needn't be the alloy's.", "AlGaAs₂ is a small ordered cell, which stands for a crystal whose mixed atoms are usually disordered. Its gap and band edges may differ from a random one's by a few tenths of an eV.", "Nothing tests how far the two crystals would react in time, or whether this interface could be grown. Other faces, endings or oxygen contents can give very different values."], "caution": "Some of these results are doubtful; see the notes after them.", "substrate": {"formula": "K2O", "space_group": "Fm-3m", "lattice_lengths_A": [6.331, 6.331, 6.331], "face": "(111)", "cells_in_the_ending": 1, "outer_planes_before_relaxing": "K, O at 0.9 Å, K at 1.8 Å", "on_the_relaxed_bare_face": "each element's outermost atom lies at a depth of 0.0 Å for K and 1.0 Å for O", "hse06_gap_eV": 3.22, "r2scan_rvv10_gap_without_spin_orbit_coupling_eV": 2.21, "spin_orbit_coupling_included": false, "bare_ionisation_energy_eV": 2.76, "bare_electron_affinity_eV": -0.46}, "film": {"formula": "AlGaAs2", "space_group": "P-4m2", "lattice_lengths_A": [3.996, 3.996, 5.672], "face": "(100)", "cells_in_the_ending": 1, "outer_planes_before_relaxing": "GaAs, AlAs at 2.0 Å", "on_the_relaxed_bare_face": "each element's outermost atom lies at a depth of 0.0 Å for As, 0.7 Å for Ga and 2.2 Å for Al", "note": "The lattice lengths are the unstrained crystal's, and the bare levels the strained film's.", "hse06_gap_eV": 1.75, "r2scan_rvv10_gap_without_spin_orbit_coupling_eV": 1.46, "spin_orbit_coupling_included": true, "bare_ionisation_energy_eV": 5.44, "bare_electron_affinity_eV": 3.69}, "fit": "4 cells of AlGaAs₂(100) on 5 of K₂O(111), with [010] along [1-21], in 86.8 Å² and 171 atoms; the film is strained by −1.3% and −3.0% in the plane and +1.2% along its normal", "values": {"valence_offset_eV": -0.53, "conduction_offset_eV": -1.99, "work_of_separation_J_per_m2": 0.31, "shortest_distance_across_A": 3.33, "interface_dipole_eV": 2.15, "alignment": "staggered (type II), with the lower conduction edge in AlGaAs₂ and the higher valence edge in K₂O"}, "standard_errors": {"work_of_separation_J_per_m2": 0.01, "valence_offset_eV": 0.06, "conduction_offset_eV": 0.06, "interface_dipole_eV": 0.12, "shortest_distance_across_A": 0.01}, "definitions": {"valence_offset_eV": "The film's valence edge less the substrate's.", "conduction_offset_eV": "The film's conduction edge less the substrate's.", "work_of_separation_J_per_m2": "The energy to part the interface into two relaxed slabs, with the film still strained.", "shortest_distance_across_A": "The shortest distance between an atom of the substrate and one of the film.", "interface_dipole_eV": "How far joining raises the film's levels against the substrate's, from where a common vacuum level puts them.", "standard_errors": "Rough allowances for tied endings, a field in a slab, charge in r²SCAN's bands or a semimetal's gap on the k-mesh. They aren't statistical, and leave out the method's own error."}, "search": ["the learned potential PET-MAD, with D3's dispersion, relaxed 32 placings of 2 pairs of endings, and has a work of separation of 0.48 J/m² for this one", "K₂O ends, before relaxing and in one cell of its face, in K, O at 0.9 Å, K at 1.8 Å", "AlGaAs₂ ends, before relaxing and in one cell of its face, in GaAs, AlAs at 2.0 Å", "AlGaAs₂'s indices are on its ordered cell's axes, and its (100) is the (110) face of its parent zincblende"], "other_endings": ["in the same DFT with AlGaAs₂ ending in AlAs, GaAs at 2.0 Å, which ranks 0.02 J/m² behind: valence offset −0.65 eV, conduction offset −2.12 eV, dipole +1.91 eV and work of separation 0.29 J/m², with a bare ionisation energy of 5.32 eV for AlGaAs₂ and As–K nearest across (its joined cell's furthest atom, of Al, moved 0.68 Å; less sure, for next to no gap in the joined cell and states deep in a bare slab's gap)", "another pair of endings ties with the first, in this ranking or in the potential's alone, so its values could have come first"], "bonding": "shortest distance across 3.33 Å (As–K, the film's atom first); contacts within 1.17 times their covalent radii and 0.7 Å of both atoms' shortest: As–K 4.6 per nm² at 3.33–3.60 Å, Ga–K 2.3 per nm² at 3.75–3.80 Å", "structure": {"cell_A": [[0.0, 7.754, 0.0], [-11.193, -3.877, 0.0], [0.0, 0.0, 56.0]], "symbols": "K O K K O K K O K K O K K O K K O K K O K K O K K O K K O K K O K K O K K O K K O K K O K K O K K O K K O K K O K K O K K O K K O K K O K K O K K O K Al As Ga As Al As Ga As Al As Ga As Al As Ga As Al As Ga As Al As Ga As Al As Ga As Al As Ga As Al As Ga As Al As Ga As Al As Ga As Al As Ga As Al As Ga As Al As Ga As Al As Ga As Al As Ga As Al As Ga As Al As Ga As Al As Ga As Al As Ga As Al As Ga As Al As Ga As Al As Ga As Al As Ga As", "substrate_atoms": 75, "positions_from_the_learned_potential_A": [[-6.71, 1.28, 6.84], [-8.95, 2.58, 7.88], [-8.95, -0.0, 8.79], [-8.96, 2.58, 10.61], [-8.95, -0.0, 11.53], [-6.72, 1.29, 12.42], [-8.95, -0.0, 14.25], [-6.72, 1.29, 15.17], [-8.95, 2.58, 16.08], [-6.72, 1.29, 17.91], [-8.96, 2.59, 18.75], [-8.95, -0.01, 19.73], [-8.96, 2.58, 21.54], [-8.95, 0.06, 22.36], [-6.74, 1.32, 23.54], [-2.24, 1.28, 6.84], [-4.48, 2.58, 7.88], [-4.47, -0.0, 8.79], [-4.48, 2.58, 10.61], [-4.47, -0.0, 11.53], [-2.24, 1.29, 12.42], [-4.48, 0.0, 14.25], [-2.24, 1.29, 15.17], [-4.48, 2.58, 16.08], [-2.24, 1.29, 17.91], [-4.48, 2.59, 18.76], [-4.48, -0.01, 19.74], [-4.48, 2.61, 21.6], [-4.49, 0.0, 22.37], [-2.28, 1.23, 23.47], [-4.48, 5.16, 6.84], [-6.72, -1.3, 7.88], [-6.71, 3.87, 8.79], [-6.72, -1.3, 10.61], [-6.71, 3.87, 11.53], [-4.48, 5.17, 12.42], [-6.72, 3.88, 14.25], [-4.48, 5.17, 15.17], [-6.72, -1.29, 16.08], [-4.48, 5.17, 17.91], [-6.72, -1.3, 18.75], [-6.71, 3.88, 19.74], [-6.72, -1.3, 21.63], [-6.73, 3.86, 22.42], [-4.42, 5.17, 23.61], [-8.95, -2.59, 6.84], [-11.19, -1.3, 7.88], [-11.19, 3.87, 8.79], [-0.0, 2.58, 10.61], [-11.19, 3.87, 11.53], [-8.95, -2.58, 12.42], [-0.0, 0.0, 14.25], [-8.95, -2.58, 15.17], [0.0, 2.58, 16.08], [-8.95, -2.58, 17.91], [-0.01, 2.58, 18.76], [-0.01, 0.02, 19.76], [-11.18, -1.25, 21.65], [-0.01, 7.73, 22.43], [-8.97, -2.7, 23.54], [-11.19, 1.28, 6.84], [-2.24, 6.46, 7.88], [-2.24, 3.87, 8.79], [-2.24, 6.46, 10.61], [-2.24, 3.87, 11.53], [-0.0, 5.17, 12.42], [-2.24, 3.88, 14.25], [0.0, 5.17, 15.17], [-2.24, 6.46, 16.08], [0.0, 5.17, 17.91], [-2.24, 6.46, 18.75], [-2.23, 3.86, 19.73], [-2.23, 6.43, 21.58], [-2.23, 3.9, 22.38], [-11.11, 1.38, 23.63], [-4.44, 2.67, 48.48], [-5.65, 0.73, 49.16], [-6.79, 0.73, 46.98], [-2.65, 2.67, 46.86], [-4.02, 2.67, 44.85], [-5.46, 0.73, 44.88], [-6.81, 0.73, 42.84], [-2.65, 2.66, 42.84], [-4.01, 2.68, 40.82], [-5.44, 0.75, 40.82], [-6.81, 0.73, 38.8], [-2.65, 2.66, 38.8], [-4.01, 2.68, 36.78], [-5.44, 0.75, 36.78], [-6.81, 0.73, 34.76], [-2.65, 2.66, 34.76], [-4.01, 2.68, 32.73], [-5.44, 0.75, 32.73], [-6.84, 0.74, 30.77], [-2.67, 2.68, 30.68], [-3.99, 2.68, 28.62], [-5.42, 0.74, 28.75], [-7.22, 0.76, 27.2], [-2.83, 2.69, 26.43], [-10.04, -1.21, 48.48], [-0.06, 0.73, 49.16], [-1.2, 0.73, 46.98], [-8.25, -1.21, 46.86], [-9.62, -1.21, 44.85], [-11.06, -3.15, 44.88], [-1.22, 0.73, 42.84], [-8.25, -1.21, 42.84], [-9.61, -1.19, 40.82], [-11.04, -3.13, 40.82], [-1.22, 0.73, 38.8], [-8.25, -1.21, 38.8], [-9.61, -1.19, 36.78], [-11.04, -3.13, 36.78], [-1.22, 0.73, 34.76], [-8.25, -1.21, 34.76], [-9.61, -1.19, 32.73], [-11.04, -3.13, 32.73], [-1.23, 0.74, 30.76], [-8.27, -1.2, 30.68], [-9.59, -1.2, 28.61], [-11.03, -3.14, 28.73], [-1.62, 0.76, 27.16], [-8.39, -1.17, 26.44], [-4.44, -1.21, 48.48], [-5.65, 4.61, 49.16], [-6.79, 4.61, 46.98], [-2.65, 6.55, 46.86], [-4.02, -1.21, 44.85], [-5.46, 4.61, 44.88], [-6.81, 4.61, 42.84], [-2.65, 6.54, 42.84], [-4.01, -1.19, 40.82], [-5.44, 4.62, 40.82], [-6.81, 4.61, 38.8], [-2.65, 6.54, 38.8], [-4.01, -1.19, 36.78], [-5.44, 4.62, 36.78], [-6.81, 4.61, 34.76], [-2.65, 6.54, 34.76], [-4.01, -1.19, 32.73], [-5.44, 4.62, 32.73], [-6.83, 4.62, 30.76], [-2.68, 6.56, 30.67], [-3.99, -1.2, 28.58], [-5.43, 4.61, 28.72], [-7.23, 4.62, 27.15], [-2.77, 6.56, 26.41], [-10.04, 2.67, 48.48], [-0.06, 4.61, 49.16], [-1.2, 4.61, 46.98], [-8.25, 2.67, 46.86], [-9.62, 2.67, 44.85], [-11.06, 0.73, 44.88], [-1.22, 4.61, 42.84], [-8.25, 2.66, 42.84], [-9.61, 2.68, 40.82], [-11.04, 0.75, 40.82], [-1.22, 4.61, 38.8], [-8.25, 2.66, 38.8], [-9.61, 2.68, 36.78], [-11.04, 0.75, 36.78], [-1.22, 4.61, 34.76], [-8.25, 2.66, 34.76], [-9.61, 2.68, 32.73], [-11.04, 0.75, 32.73], [-1.24, 4.62, 30.76], [-8.27, 2.68, 30.67], [-9.59, 2.67, 28.6], [-11.03, 0.73, 28.74], [-1.63, 4.62, 27.17], [-8.4, 2.67, 26.42]], "relaxed_positions_A": [[-6.71, 1.28, 6.84], [-8.95, 2.58, 7.88], [-8.95, -0.0, 8.79], [-8.96, 2.58, 10.61], [-8.95, -0.0, 11.53], [-6.72, 1.29, 12.42], [-8.95, 0.0, 14.25], [-6.72, 1.29, 15.17], [-8.95, 2.58, 16.08], [-6.72, 1.29, 17.91], [-8.95, 2.59, 18.79], [-8.95, -0.01, 19.73], [-8.96, 2.56, 21.56], [-8.95, 0.01, 22.38], [-6.73, 1.29, 23.53], [-2.24, 1.28, 6.84], [-4.48, 2.58, 7.88], [-4.47, -0.0, 8.79], [-4.48, 2.58, 10.61], [-4.47, -0.0, 11.53], [-2.24, 1.29, 12.42], [-4.48, 0.0, 14.25], [-2.24, 1.29, 15.17], [-4.48, 2.58, 16.08], [-2.24, 1.29, 17.91], [-4.48, 2.59, 18.79], [-4.48, -0.01, 19.73], [-4.48, 2.59, 21.59], [-4.49, -0.01, 22.38], [-2.28, 1.23, 23.45], [-4.48, 5.16, 6.84], [-6.72, -1.3, 7.88], [-6.71, 3.87, 8.79], [-6.72, -1.3, 10.61], [-6.71, 3.87, 11.53], [-4.48, 5.17, 12.42], [-6.72, 3.88, 14.25], [-4.48, 5.17, 15.17], [-6.72, -1.29, 16.08], [-4.48, 5.17, 17.91], [-6.72, -1.3, 18.79], [-6.71, 3.88, 19.74], [-6.71, -1.31, 21.62], [-6.71, 3.86, 22.42], [-4.44, 5.14, 23.6], [-8.95, -2.59, 6.84], [-11.19, -1.3, 7.88], [-11.19, 3.87, 8.79], [-0.0, 2.58, 10.61], [-11.19, 3.87, 11.53], [-8.95, -2.58, 12.42], [0.0, 0.0, 14.25], [-8.95, -2.58, 15.17], [0.0, 2.58, 16.08], [-8.95, -2.58, 17.91], [-0.0, 2.58, 18.8], [-0.01, 0.01, 19.74], [-11.19, -1.27, 21.62], [-0.0, 7.73, 22.41], [-8.98, -2.67, 23.5], [-11.19, 1.28, 6.84], [-2.24, 6.46, 7.88], [-2.24, 3.87, 8.79], [-2.24, 6.46, 10.61], [-2.24, 3.87, 11.53], [0.0, 5.17, 12.42], [-2.24, 3.88, 14.25], [0.0, 5.17, 15.17], [-2.24, 6.46, 16.08], [0.0, 5.17, 17.91], [-2.24, 6.46, 18.79], [-2.23, 3.87, 19.73], [-2.23, 6.42, 21.59], [-2.23, 3.87, 22.4], [-11.13, 1.33, 23.63], [-4.43, 2.68, 48.48], [-5.64, 0.74, 49.16], [-6.78, 0.74, 46.98], [-2.63, 2.68, 46.86], [-4.01, 2.68, 44.85], [-5.45, 0.74, 44.88], [-6.8, 0.74, 42.84], [-2.64, 2.67, 42.84], [-4.0, 2.69, 40.82], [-5.42, 0.75, 40.82], [-6.8, 0.74, 38.8], [-2.64, 2.67, 38.8], [-4.0, 2.69, 36.78], [-5.42, 0.75, 36.78], [-6.8, 0.74, 34.76], [-2.64, 2.67, 34.75], [-4.0, 2.69, 32.73], [-5.42, 0.75, 32.73], [-6.82, 0.75, 30.75], [-2.66, 2.69, 30.68], [-3.98, 2.69, 28.59], [-5.43, 0.75, 28.74], [-7.25, 0.78, 27.2], [-2.83, 2.72, 26.41], [-10.02, -1.2, 48.48], [-0.04, 0.74, 49.16], [-1.18, 0.74, 46.98], [-8.23, -1.2, 46.86], [-9.6, -1.2, 44.85], [-11.04, -3.14, 44.88], [-1.2, 0.74, 42.84], [-8.23, -1.2, 42.84], [-9.59, -1.19, 40.82], [-11.02, -3.12, 40.82], [-1.2, 0.74, 38.8], [-8.23, -1.2, 38.8], [-9.59, -1.19, 36.78], [-11.02, -3.12, 36.78], [-1.2, 0.74, 34.76], [-8.23, -1.2, 34.75], [-9.59, -1.19, 32.73], [-11.02, -3.12, 32.73], [-1.22, 0.75, 30.74], [-8.26, -1.19, 30.68], [-9.57, -1.19, 28.59], [-11.03, -3.12, 28.72], [-1.65, 0.78, 27.17], [-8.41, -1.15, 26.41], [-4.43, -1.2, 48.48], [-5.64, 4.62, 49.16], [-6.78, 4.62, 46.98], [-2.63, 6.56, 46.86], [-4.01, -1.2, 44.85], [-5.45, 4.61, 44.88], [-6.8, 4.61, 42.84], [-2.64, 6.55, 42.84], [-4.0, -1.19, 40.82], [-5.42, 4.63, 40.82], [-6.8, 4.61, 38.8], [-2.64, 6.55, 38.8], [-4.0, -1.19, 36.78], [-5.42, 4.63, 36.78], [-6.8, 4.61, 34.76], [-2.64, 6.55, 34.75], [-4.0, -1.19, 32.73], [-5.42, 4.63, 32.73], [-6.81, 4.63, 30.74], [-2.67, 6.57, 30.67], [-3.97, -1.19, 28.57], [-5.43, 4.63, 28.71], [-7.25, 4.65, 27.15], [-2.79, 6.59, 26.39], [-10.02, 2.68, 48.48], [-0.04, 4.62, 49.16], [-1.18, 4.62, 46.98], [-8.23, 2.68, 46.86], [-9.6, 2.68, 44.85], [-11.04, 0.74, 44.88], [-1.2, 4.61, 42.84], [-8.23, 2.67, 42.84], [-9.59, 2.69, 40.82], [-11.02, 0.75, 40.82], [-1.2, 4.61, 38.8], [-8.23, 2.67, 38.8], [-9.59, 2.69, 36.78], [-11.02, 0.75, 36.78], [-1.2, 4.61, 34.76], [-8.23, 2.67, 34.75], [-9.59, 2.69, 32.73], [-11.02, 0.75, 32.73], [-1.22, 4.63, 30.75], [-8.26, 2.69, 30.67], [-9.58, 2.69, 28.58], [-11.03, 0.75, 28.73], [-1.65, 4.65, 27.18], [-8.42, 2.7, 26.39]], "largest_force_eV_per_A": 0.021}, "notes_on_the_results": {"warnings": ["Alone, the slab of K₂O has states deep in its gap, as a face that isn't fully reconstructed does. Its bare levels, the dipole and the work may therefore be far from a real surface's, and so may the line-up where the crystals hardly bond.", "The joined cell has next to no gap in r²SCAN, so the offsets depend on how the states there are filled."]}, "run_times": ["structure search with the learned potential PET-MAD and D3 (171 atoms): 243 s on 16 vCPUs (Intel Xeon).", "r²SCAN+rVV10 potentials and edges of a bulk crystal in our DFT code, 2 runs (3 to 4 atoms): 7 to 8 s each on 16 vCPUs (AMD EPYC, Intel Xeon).", "HSE06 band edges of a bulk crystal in our DFT code, 2 runs (3 to 4 atoms): 5 to 9 s each on 16 vCPUs (AMD EPYC).", "r²SCAN+rVV10 relaxation of a slab in our DFT code, 5 runs (75 to 171 atoms): 43 to 1,197 s each on 16 vCPUs (AMD EPYC, Intel Xeon).", "r²SCAN+rVV10 single point of a slab in our DFT code, 5 runs (75 to 171 atoms): 33 to 542 s each on 16 vCPUs (AMD EPYC)."]}